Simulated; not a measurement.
{"material": "P-6m2 TaN(10-10) on I4/mmm Sr₂TiO₄(001)", "family": "metals on semiconductors and insulators", "design": {"substrate": "Sr2TiO4", "film": "TaN P-6m2", "fit": 1}, "method": "One abrupt interface between two stoichiometric slabs in vacuum, at 0 K, with the film strained to the substrate. Indices are on the axes of each space group's standard setting. Each crystal was relaxed beforehand in r²SCAN+rVV10 in VASP. The learned potential PET-MAD ranked its faces and endings, and with D3 chose the arrangement, and but for magnetic metals and some other magnets set the film's thinning and inner displacements and each slab's far face, which DFT holds as they are. r²SCAN+rVV10 in our DFT code (PAW, 480 eV, dipole correction) relaxed up to 6 Å on each side of the interface, and the same atoms of each slab alone, for up to three pairs of endings. The values are those of the pair with the highest work of separation less the cost of its two cuts, which is the potential's less what the bare slabs gain in DFT. Band edges are those of the unstrained bulk crystals in HSE06, plus any spin–orbit shift from r²SCAN in VASP, lined up by the atoms' potentials in each slab's middle, and followed to the interface along any field there.", "check_against_measurements": {"summary": "The barriers were compared with published measurements on 249 pairs, whatever face was measured and with a pair's two barriers related by its measured gap, and were 0.45 eV off for electrons and 0.53 for holes (root mean square), with the largest misses on wide gaps. Their differences between two substrates under one metal beat predicting none, though for electrons only narrowly without the gaps of over 5 eV, but those between two metals on one substrate didn't: they were 0.44 eV off against 0.38, though 70% of those measured at 0.2 eV or more had the right sign. The works were compared with those of 62 pairs, mostly from liquid drops on ceramics or glass and then raised by 28% (the median by which the solid metals' calculated surface energies exceed their liquids' measured surface tensions), and were 0.76 J/m² too high on average, most of all on nitrides, SiC and diamond, and their differences were worse than predicting none (1.04 against 0.54 J/m²). The dipole is unchecked. Where two metals' barriers were calculated to differ by 0.65 eV or more, the measured difference was typically a third of that, so a ranking of metals is the calculation's, and may not hold in real contacts. The 25 electron barriers that were calculated at 0.6 eV or less, with 1.5 eV or more for holes, were 0.5 eV too low on average. About a fifth of the library was added after this comparison: most of its magnets, ordered alloys and semimetals, every crystal of over 24 atoms, and those with Pr, Nd or a noble gas. Eleven electron barriers with those metals, seven of them Cr's, were then 0.77 eV off, or 0.43 without Cr on BN, which was 2.2 eV too low. Three more were stopped unfinished.", "properties": {"electron barrier": {"bar": "missed, with an error in a change of substrate of 0.63 eV, against a bar of 0.40 and 1.31 for predicting no change", "least_change_taken_as_resolved": "0.65 eV"}, "hole barrier": {"bar": "missed, with an error in a change of substrate of 0.80 eV, against a bar of 0.40 and 1.71 for predicting no change", "least_change_taken_as_resolved": "0.8 eV"}}, "failed": {"a barrier's change between two metals on one substrate": "an error of 0.44 eV, against a bar of 0.40 and 0.38 for predicting no change", "work of separation": "an error in a change of 1.04 J/m², against a bar of 0.45 and 0.54 for predicting no change"}}, "known_limit": "Against measurements of liquid metals on crystals with a gap, this method's works of separation did worse than predicting no change. They are those of ideal, clean faces, and can be many times the measured ones, above all on diamond, SiC and nitrides. Our DFT code often warns that a k-mesh, which is shifted off Γ, lacks the crystal's symmetry. For 107 bulk crystals with that warning, the HSE06 gaps were within 0.1 eV of VASP's. Its effect on the slabs is untested.", "warnings": ["Nothing tests how far the two crystals would react in time, or whether this interface could be grown. Other faces, endings or oxygen contents can give very different values."], "substrate": {"formula": "Sr2TiO4", "space_group": "I4/mmm", "lattice_lengths_A": [3.881, 3.881, 12.579], "face": "(001)", "cells_in_the_ending": 1, "outer_planes_before_relaxing": "SrO, TiO₂ at 2.0 Å", "on_the_relaxed_bare_face": "each element's outermost atom lies at a depth of 0.0 Å for O, 0.2 Å for Sr and 1.9 Å for Ti", "hse06_gap_eV": 3.53, "r2scan_rvv10_gap_without_spin_orbit_coupling_eV": 2.43, "spin_orbit_coupling_included": true, "bare_ionisation_energy_eV": 4.85, "bare_electron_affinity_eV": 1.32}, "film": {"formula": "TaN", "space_group": "P-6m2", "lattice_lengths_A": [2.931, 2.931, 2.881], "face": "(10-10)", "cells_in_the_ending": 1, "outer_planes_before_relaxing": "N, Ta at 0.8 Å, N at 2.5 Å", "on_the_relaxed_bare_face": "each element's outermost atom lies at a depth of 0.0 Å for N and 0.6 Å for Ta", "note": "The lattice lengths are the unstrained crystal's, and the bare levels the strained film's.", "bare_work_function_eV": 5.5}, "fit": "9 cells of TaN(10-10) on 5 of Sr₂TiO₄(001), with [1-210] along [2-10], in 75.3 Å² and 195 atoms; the film is strained by +0.4% and −1.3% in the plane and +0.4% along its normal", "values": {"electron_barrier_eV": 2.83, "hole_barrier_eV": 0.71, "work_of_separation_J_per_m2": 0.6, "shortest_distance_across_A": 2.82, "interface_dipole_eV": 1.35}, "standard_errors": {}, "definitions": {"electron_barrier_eV": "The substrate's conduction edge less the Fermi level.", "hole_barrier_eV": "The Fermi level less the substrate's valence edge.", "work_of_separation_J_per_m2": "The energy to part the interface into two relaxed slabs, with the film still strained.", "shortest_distance_across_A": "The shortest distance between an atom of the substrate and one of the film.", "interface_dipole_eV": "How far joining raises the film's levels against the substrate's, from where a common vacuum level puts them."}, "search": ["the learned potential PET-MAD, with D3's dispersion, relaxed 32 placings, and has a work of separation of 0.82 J/m² for this one", "Sr₂TiO₄ ends, before relaxing and in one cell of its face, in SrO, TiO₂ at 2.0 Å", "TaN ends, before relaxing and in one cell of its face, in N, Ta at 0.8 Å, N at 2.5 Å"], "other_endings": [], "bonding": "shortest distance across 2.82 Å (N–Sr, the film's atom first); contacts within 1.17 times their covalent radii and 0.7 Å of both atoms' shortest: N–Sr 6.6 per nm² at 2.82–3.08 Å, Ta–Sr 5.3 per nm² at 3.61–3.63 Å", "structure": {"cell_A": [[3.881, 7.763, 0.0], [-7.763, 3.881, 0.0], [0.0, 0.0, 43.2]], "symbols": "O Sr Ti O O Sr O O Sr Ti O O Sr O O Sr Ti O O Sr O O Sr Ti O O Sr O O Sr Ti O O Sr O O Sr Ti O O Sr O O Sr Ti O O Sr O O Sr Ti O O Sr O O Sr Ti O O Sr O O Sr Ti O O Sr O O Sr Ti O O Sr O O Sr Ti O O Sr O O Sr Ti O O Sr O O Sr Ti O O Sr O O Sr Ti O O Sr O Ta N Ta N Ta N Ta N Ta N Ta N Ta N Ta N Ta N Ta N Ta N Ta N Ta N Ta N Ta N Ta N Ta N Ta N Ta N Ta N Ta N Ta N Ta N Ta N Ta N Ta N Ta N Ta N Ta N Ta N Ta N Ta N Ta N Ta N Ta N Ta N Ta N Ta N Ta N Ta N Ta N Ta N Ta N Ta N Ta N", "substrate_atoms": 105, "positions_from_the_learned_potential_A": [[-3.89, 3.88, 6.58], [-1.94, 5.83, 6.74], [-3.88, 3.89, 8.52], [-1.94, 3.88, 8.53], [-3.88, 5.82, 8.53], [-1.94, 5.82, 10.37], [-3.89, 3.88, 10.53], [-1.94, 5.82, 12.84], [-3.88, 3.88, 13.0], [-1.94, 5.82, 14.83], [-3.88, 5.82, 14.83], [-1.94, 3.88, 14.83], [-3.88, 3.88, 16.66], [-1.94, 5.82, 16.82], [-3.83, 3.91, 19.09], [-1.94, 5.81, 19.32], [-3.88, 3.88, 21.15], [-1.93, 3.89, 21.15], [-3.88, 5.82, 21.18], [-1.88, 5.88, 23.01], [-0.12, 7.79, 23.02], [-3.89, 7.76, 6.58], [-1.94, 9.71, 6.74], [-3.88, 7.77, 8.52], [-1.94, 7.76, 8.53], [-3.88, 9.7, 8.53], [-1.94, 9.71, 10.37], [-3.89, 7.76, 10.53], [-1.94, 9.7, 12.84], [-3.88, 7.76, 13.0], [-1.94, 9.7, 14.83], [-3.88, 9.7, 14.83], [-1.94, 7.76, 14.83], [-3.88, 7.76, 16.66], [-1.94, 9.7, 16.82], [-3.92, 7.74, 19.09], [-1.94, 9.7, 19.31], [-3.87, 7.75, 21.15], [-1.95, 7.75, 21.06], [-3.89, 9.72, 21.06], [-1.94, 9.7, 22.96], [-3.89, 3.76, 23.02], [3.87, 7.76, 6.58], [-5.82, 5.83, 6.74], [-7.76, 3.89, 8.52], [-5.83, 3.88, 8.53], [-0.0, 1.94, 8.53], [-5.82, 5.82, 10.37], [3.88, 7.76, 10.53], [-5.82, 5.82, 12.84], [-7.76, 3.88, 13.0], [-5.82, 5.82, 14.83], [0.0, 1.94, 14.83], [-5.82, 3.88, 14.83], [-7.76, 3.88, 16.66], [-5.82, 5.82, 16.82], [-0.02, 0.05, 19.09], [-5.82, 5.83, 19.32], [-3.88, 11.64, 21.15], [-5.81, 3.89, 21.06], [-0.0, 1.95, 21.15], [-5.88, 5.77, 23.01], [-3.87, 7.88, 23.02], [-0.01, 3.88, 6.58], [1.95, 5.83, 6.74], [0.0, 3.89, 8.52], [1.94, 3.88, 8.53], [-0.0, 5.82, 8.53], [1.94, 5.82, 10.37], [-0.0, 3.88, 10.53], [1.94, 5.82, 12.84], [0.0, 3.88, 13.0], [1.94, 5.82, 14.83], [0.0, 5.82, 14.83], [-5.82, 7.76, 14.83], [0.0, 3.88, 16.66], [1.94, 5.82, 16.82], [0.0, 3.88, 19.13], [1.93, 5.82, 19.32], [0.0, 3.88, 21.18], [1.94, 3.88, 21.14], [0.01, 5.82, 21.15], [1.99, 5.74, 23.01], [-7.64, 3.88, 23.02], [-0.01, 7.76, 6.58], [-1.94, 1.95, 6.74], [0.0, 7.77, 8.52], [1.94, 7.76, 8.53], [-0.0, 9.7, 8.53], [-1.94, 1.94, 10.37], [-0.0, 7.76, 10.53], [-1.94, 1.94, 12.84], [0.0, 7.76, 13.0], [-1.94, 1.94, 14.83], [-3.88, 1.94, 14.83], [1.94, 7.76, 14.83], [0.0, 7.76, 16.66], [-1.94, 1.94, 16.82], [0.03, 7.73, 19.09], [-1.93, 1.94, 19.32], [0.01, 7.76, 21.15], [1.94, 7.76, 21.19], [0.01, 9.69, 21.05], [-1.99, 2.0, 23.01], [0.02, 3.89, 23.12], [-3.84, 9.1, 36.62], [-3.19, 7.16, 35.78], [-4.49, 7.8, 34.09], [-3.84, 5.86, 33.24], [-3.84, 9.09, 31.55], [-3.2, 7.16, 30.7], [-4.49, 7.8, 29.0], [-3.84, 5.86, 28.19], [-5.13, 6.51, 26.44], [-3.18, 7.13, 25.79], [-6.43, 3.92, 36.62], [-1.9, 9.74, 35.78], [-3.19, 10.39, 34.09], [-2.55, 8.45, 33.24], [-6.43, 3.92, 31.55], [-1.9, 9.74, 30.7], [-3.2, 10.39, 29.0], [-2.55, 8.45, 28.16], [-3.85, 9.08, 26.41], [-1.9, 9.74, 25.73], [-5.13, 6.51, 36.62], [-4.49, 4.57, 35.78], [-5.78, 5.21, 34.09], [-5.14, 3.27, 33.24], [-5.14, 6.51, 31.55], [-4.49, 4.57, 30.7], [-5.79, 5.21, 29.0], [-5.14, 3.27, 28.16], [-6.44, 3.92, 26.4], [-4.51, 4.59, 25.79], [-1.25, 7.8, 36.62], [-0.61, 5.86, 35.78], [-1.9, 6.51, 34.09], [-1.26, 4.57, 33.24], [-1.26, 7.8, 31.55], [-0.61, 5.86, 30.7], [-1.9, 6.5, 29.0], [-1.25, 4.56, 28.15], [-2.56, 5.21, 26.44], [-0.63, 5.87, 25.74], [-3.84, 2.63, 36.62], [0.69, 8.45, 35.78], [-0.61, 9.09, 34.09], [0.04, 7.15, 33.24], [-3.84, 2.63, 31.55], [0.69, 8.45, 30.7], [-0.61, 9.09, 29.0], [0.03, 7.15, 28.17], [-1.25, 7.8, 26.4], [0.71, 8.46, 25.79], [-2.55, 5.22, 36.62], [-1.9, 3.28, 35.78], [-3.19, 3.92, 34.09], [-2.55, 1.98, 33.24], [-2.55, 5.21, 31.55], [-1.9, 3.27, 30.7], [-3.2, 3.92, 29.0], [-2.55, 1.98, 28.17], [-3.84, 2.63, 26.4], [-1.92, 3.25, 25.74], [1.33, 6.51, 36.62], [1.98, 4.57, 35.78], [0.69, 5.21, 34.09], [1.33, 3.27, 33.24], [1.33, 6.51, 31.55], [1.98, 4.57, 30.7], [0.68, 5.21, 28.99], [1.32, 3.28, 28.15], [0.04, 3.92, 26.29], [1.99, 4.58, 25.74], [-1.25, 1.33, 36.62], [3.28, 7.16, 35.78], [1.98, 7.8, 34.09], [2.62, 5.86, 33.24], [-1.26, 1.33, 31.55], [3.27, 7.16, 30.7], [1.98, 7.8, 29.0], [2.63, 5.85, 28.17], [1.33, 6.52, 26.44], [3.25, 7.13, 25.8], [0.04, 3.92, 36.62], [0.69, 1.98, 35.78], [-0.61, 2.62, 34.09], [0.04, 0.68, 33.24], [0.04, 3.92, 31.55], [0.69, 1.98, 30.7], [-0.61, 2.63, 28.99], [0.04, 0.69, 28.17], [-1.26, 1.31, 26.44], [0.7, 1.96, 25.74]], "relaxed_positions_A": [[-3.89, 3.88, 6.58], [-1.94, 5.83, 6.74], [-3.88, 3.89, 8.52], [-1.94, 3.88, 8.53], [-3.88, 5.82, 8.53], [-1.94, 5.82, 10.37], [-3.89, 3.88, 10.53], [-1.94, 5.82, 12.84], [-3.88, 3.88, 13.0], [-1.94, 5.82, 14.83], [-3.88, 5.82, 14.83], [-1.94, 3.88, 14.83], [-3.88, 3.88, 16.66], [-1.94, 5.82, 16.82], [-3.85, 3.9, 19.12], [-1.94, 5.82, 19.29], [-3.88, 3.89, 21.14], [-1.93, 3.89, 21.14], [-3.88, 5.82, 21.18], [-1.87, 5.86, 22.96], [-0.12, 7.77, 23.05], [-3.89, 7.76, 6.58], [-1.94, 9.71, 6.74], [-3.88, 7.77, 8.52], [-1.94, 7.76, 8.53], [-3.88, 9.7, 8.53], [-1.94, 9.71, 10.37], [-3.89, 7.76, 10.53], [-1.94, 9.7, 12.84], [-3.88, 7.76, 13.0], [-1.94, 9.7, 14.83], [-3.88, 9.7, 14.83], [-1.94, 7.76, 14.83], [-3.88, 7.76, 16.66], [-1.94, 9.7, 16.82], [-3.91, 7.74, 19.12], [-1.94, 9.7, 19.28], [-3.88, 7.76, 21.14], [-1.95, 7.76, 21.07], [-3.89, 9.71, 21.07], [-1.94, 9.71, 22.93], [-3.88, 3.76, 23.05], [3.87, 7.76, 6.58], [-5.82, 5.83, 6.74], [-7.76, 3.89, 8.52], [-5.83, 3.88, 8.53], [-0.0, 1.94, 8.53], [-5.82, 5.82, 10.37], [3.88, 7.76, 10.53], [-5.82, 5.82, 12.84], [-7.76, 3.88, 13.0], [-5.82, 5.82, 14.83], [0.0, 1.94, 14.83], [-5.82, 3.88, 14.83], [-7.76, 3.88, 16.66], [-5.82, 5.82, 16.82], [-0.02, 0.03, 19.12], [-5.82, 5.83, 19.29], [-3.89, 11.64, 21.14], [-5.81, 3.89, 21.07], [-0.01, 1.95, 21.14], [-5.88, 5.79, 22.96], [-3.89, 7.87, 23.04], [-0.01, 3.88, 6.58], [1.95, 5.83, 6.74], [0.0, 3.89, 8.52], [1.94, 3.88, 8.53], [-0.0, 5.82, 8.53], [1.94, 5.82, 10.37], [-0.0, 3.88, 10.53], [1.94, 5.82, 12.84], [0.0, 3.88, 13.0], [1.94, 5.82, 14.83], [0.0, 5.82, 14.83], [-5.82, 7.76, 14.83], [0.0, 3.88, 16.66], [1.94, 5.82, 16.82], [-0.0, 3.88, 19.14], [1.94, 5.82, 19.29], [0.0, 3.88, 21.14], [1.94, 3.87, 21.13], [0.01, 5.82, 21.14], [1.97, 5.75, 22.95], [-7.64, 3.88, 23.04], [-0.01, 7.76, 6.58], [-1.94, 1.95, 6.74], [0.0, 7.77, 8.52], [1.94, 7.76, 8.53], [-0.0, 9.7, 8.53], [-1.94, 1.94, 10.37], [-0.0, 7.76, 10.53], [-1.94, 1.94, 12.84], [0.0, 7.76, 13.0], [-1.94, 1.94, 14.83], [-3.88, 1.94, 14.83], [1.94, 7.76, 14.83], [0.0, 7.76, 16.66], [-1.94, 1.94, 16.82], [0.02, 7.73, 19.12], [-1.93, 1.94, 19.29], [0.01, 7.77, 21.14], [1.94, 7.76, 21.18], [0.01, 9.7, 21.07], [-1.97, 2.0, 22.96], [0.01, 3.89, 23.12], [-3.84, 9.09, 36.63], [-3.19, 7.15, 35.78], [-4.49, 7.8, 34.1], [-3.84, 5.86, 33.24], [-3.84, 9.09, 31.56], [-3.2, 7.15, 30.71], [-4.49, 7.8, 29.01], [-3.84, 5.86, 28.18], [-5.13, 6.51, 26.44], [-3.17, 7.12, 25.82], [-6.43, 3.92, 36.63], [-1.9, 9.74, 35.78], [-3.19, 10.38, 34.1], [-2.55, 8.44, 33.24], [-6.43, 3.92, 31.56], [-1.9, 9.74, 30.71], [-3.19, 10.39, 29.0], [-2.55, 8.45, 28.15], [-3.85, 9.09, 26.41], [-1.9, 9.74, 25.74], [-5.13, 6.51, 36.63], [-4.49, 4.57, 35.78], [-5.78, 5.21, 34.1], [-5.14, 3.27, 33.24], [-5.14, 6.5, 31.56], [-4.49, 4.56, 30.71], [-5.79, 5.21, 29.01], [-5.14, 3.27, 28.15], [-6.44, 3.92, 26.4], [-4.51, 4.6, 25.82], [-1.25, 7.8, 36.63], [-0.61, 5.86, 35.78], [-1.9, 6.5, 34.1], [-1.26, 4.56, 33.24], [-1.26, 7.8, 31.56], [-0.61, 5.86, 30.71], [-1.9, 6.51, 29.01], [-1.25, 4.56, 28.15], [-2.56, 5.21, 26.45], [-0.63, 5.87, 25.76], [-3.84, 2.63, 36.63], [0.69, 8.45, 35.78], [-0.61, 9.09, 34.1], [0.04, 7.15, 33.24], [-3.84, 2.62, 31.56], [0.69, 8.45, 30.71], [-0.61, 9.09, 29.0], [0.04, 7.15, 28.16], [-1.25, 7.8, 26.39], [0.72, 8.46, 25.81], [-2.55, 5.21, 36.63], [-1.9, 3.27, 35.78], [-3.19, 3.92, 34.1], [-2.55, 1.98, 33.24], [-2.55, 5.21, 31.56], [-1.9, 3.27, 30.71], [-3.2, 3.91, 29.01], [-2.55, 1.98, 28.17], [-3.84, 2.63, 26.4], [-1.91, 3.25, 25.76], [1.33, 6.51, 36.63], [1.98, 4.57, 35.78], [0.69, 5.21, 34.1], [1.33, 3.27, 33.24], [1.33, 6.5, 31.56], [1.98, 4.56, 30.71], [0.68, 5.2, 29.0], [1.33, 3.27, 28.15], [0.04, 3.92, 26.32], [1.99, 4.58, 25.76], [-1.25, 1.33, 36.63], [3.28, 7.15, 35.78], [1.98, 7.8, 34.1], [2.62, 5.86, 33.24], [-1.26, 1.33, 31.56], [3.27, 7.15, 30.71], [1.98, 7.8, 29.01], [2.62, 5.85, 28.17], [1.33, 6.51, 26.44], [3.24, 7.14, 25.82], [0.04, 3.92, 36.63], [0.69, 1.98, 35.78], [-0.61, 2.62, 34.1], [0.04, 0.68, 33.24], [0.04, 3.92, 31.56], [0.69, 1.98, 30.71], [-0.6, 2.63, 29.0], [0.04, 0.68, 28.16], [-1.25, 1.32, 26.44], [0.71, 1.96, 25.76]], "largest_force_eV_per_A": 0.072}, "run_times": ["structure search with the learned potential PET-MAD and D3 (195 atoms): 281 s on 16 vCPUs (AMD EPYC).", "r²SCAN+rVV10 potentials and edges of a bulk crystal in our DFT code (7 atoms): 4 s on 16 vCPUs (AMD EPYC).", "HSE06 band edges of a bulk crystal in our DFT code (7 atoms): 5 s on 16 vCPUs (AMD EPYC).", "r²SCAN+rVV10 relaxation of a slab in our DFT code, 3 runs (90 to 195 atoms): 99 to 1,069 s each on 16 vCPUs (Intel Xeon).", "r²SCAN+rVV10 single point of a slab in our DFT code, 3 runs (90 to 195 atoms): 107 to 673 s each on 16 vCPUs (Intel Xeon)."]}